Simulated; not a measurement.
{"formula": "BaAl4As2O12", "space_group": "I4/m", "property": "effective masses", "method": {"name": "r²SCAN without spin–orbit coupling or phonons, as the bare bands' conductivity masses, averaged over each edge's carriers at 300 K", "program": "The DFT code and BoltzTraP2 26.3.1", "known_error": "In our tests against HSE06 with spin–orbit coupling, r²SCAN's mean masses were 8% off for the electrons of 12 semiconductors and 13% off for the holes of nine, which were mostly too light."}, "notes": ["A carrier's mass is the harmonic mean over directions.", "The distance to the next band is the least at one k-point, among the states within 0.1 eV of the edge.", "The remaining notes are on the crystal's structure and ground state.", "The gap in r²SCAN is typically 20 to 30% too narrow, by our tests."], "values": {"electron_mass_mₑ": 0.6, "electron_masses_by_direction_mₑ": {"in the ab plane": 0.64, "along c": 0.54}, "electron_density_of_states_mass_mₑ": 0.58, "effective_density_of_conduction_states_at_300_K_per_cm3": 1.1e+19, "conduction_bottom_at": "Γ", "distance_to_the_next_conduction_band_eV": 0.33, "hole_mass_mₑ": 2.5, "hole_masses_by_direction_mₑ": {"in the ab plane": 2.3, "along c": 2.9}, "hole_density_of_states_mass_mₑ": 2.4, "effective_density_of_valence_states_at_300_K_per_cm3": 9.3e+19, "valence_top_at": "Γ", "distance_to_the_next_valence_band_eV": 0.29}, "structure": {"cell": {"a": 9.646, "c": 8.463}, "sites": [["Ba", "4e", 0, 0, 0.2157], ["Al", "16i", 0.1499, 0.337, 0.1653], ["As", "8h", 0.1672, 0.6505, 0], ["O", "8h", 0.1565, 0.1989, 0], ["O", "8h", 0.1613, 0.4641, 0], ["O", "16i", 0.0429, 0.6681, 0.1625], ["O", "16i", 0.153, 0.2049, 0.3387]], "relaxed_in": "r²SCAN", "starting_structure": "a guess, made by putting other elements into another crystal's structure, and relaxing or resizing it with learned potentials"}, "ground_state": {"method": "r²SCAN", "program": "dft", "energy_above_hull_meV_per_atom": 0, "magnetic_order": "none"}, "run_times": {"this_property": ["r²SCAN single point with band energies, 5 runs (38 atoms, 3×3×3 k-mesh): from 11 s (bands at 21 k-points) to 45 s (bands at 145 k-points) on 16 vCPUs (AMD EPYC), summing to 2.4 min.", "BoltzTraP2, band interpolation and Boltzmann transport (38 atoms, 7 bands, 190 irreducible k-points): 4 s on 4 vCPUs (AMD EPYC).", "Together these used 39 vCPU-minutes."]}}